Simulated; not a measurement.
{"series": "Adsorption of compounds of Ru on bare AlN(10-10)", "what_changes": "the ligands", "about": "These values are gathered from the members' own records, and the series may have further members that aren't given here. A pair of members is compared in the methods that have both. The methods disagree on it if two put it in opposite orders, each by more than any stated margin, and it's otherwise too close to tell if one is within that margin. Signs are counted likewise. A percentage is null where the mean size is within the margin. Agreement between methods doesn't show that they're right.", "quantities": [{"quantity": "adsorption energy, in eV", "methods_and_checks": ["Plane-wave PAW DFT, with one adsorbate in a periodic slab's cell. A learned potential proposed the poses, r²SCAN+rVV10 relaxed the best, and the other functionals took its lowest structure, which they relaxed again on metals and left as it was elsewhere, so another form may be lower in them. Each value is for the lowest structure found in which the adsorbate stays whole, counted from the clean slab and the free adsorbate, and is negative for binding. A member that reacted in every start, or in effect in its lowest structure, is missing. Reactions weren't searched for and no barrier was calculated, so a member with no remark on a lower product may be only metastable too. Members can also differ in their cell, as each one's coverage shows, and unlike surfaces in their slab's thickness and in how fully they're ended."], "members": [{"member": "RuO4", "note": "1.1 per nm²; Ru bonded to the surface's N at 1.94 Å, with 1 Ru–O bond much stretched; its class is unchecked against measurements; its own record has a doubt", "r²SCAN+rVV10": -4.07, "rev-vdW-DF2": -3.6, "RPBE-D3": -3.24, "HSE06-D3": -4.64}, {"member": "Ru(EtCp)2", "note": "0.6 per nm²; Ru bonded to the surface's Al at 2.63 Å, with 1 Ru–C bond much stretched; its class is unchecked against measurements; its own record has a doubt", "r²SCAN+rVV10": -1.57, "rev-vdW-DF2": -1.47, "RPBE-D3": -1.54, "HSE06-D3": -1.93, "ωB97M-V": -1.54}], "agreement": {"margin": 0.05, "all methods": {"on_each_member's_sign": {"agree": 2, "disagree": 0}, "on_each_pair's_order": {"agree": 1, "disagree": 0}}, "rev-vdW-DF2 against r²SCAN+rVV10": {"on_each_member's_sign": {"agree": 2, "disagree": 0}, "on_each_pair's_order": {"agree": 1, "disagree": 0}, "mean_difference": 0.285, "mean_absolute_difference_as_percent_of_the_mean_size": 10.1, "mean_absolute_difference_in_changes_between_members_as_percent_of_their_mean_size": 14.8}, "RPBE-D3 against r²SCAN+rVV10": {"on_each_member's_sign": {"agree": 2, "disagree": 0}, "on_each_pair's_order": {"agree": 1, "disagree": 0}, "mean_difference": 0.43, "mean_absolute_difference_as_percent_of_the_mean_size": 15.2, "mean_absolute_difference_in_changes_between_members_as_percent_of_their_mean_size": 32.0}, "HSE06-D3 against r²SCAN+rVV10": {"on_each_member's_sign": {"agree": 2, "disagree": 0}, "on_each_pair's_order": {"agree": 1, "disagree": 0}, "mean_difference": -0.465, "mean_absolute_difference_as_percent_of_the_mean_size": 16.5, "mean_absolute_difference_in_changes_between_members_as_percent_of_their_mean_size": 8.4}}}]}